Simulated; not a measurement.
{"material": "Fm-3m SrF₂(110) on P2₁/c XeF₄(10-2)", "family": "junctions of semiconductors and insulators", "design": {"substrate": "XeF4", "film": "SrF2", "fit": 1}, "method": "One abrupt interface between two stoichiometric slabs in vacuum, at 0 K, with the film strained to the substrate. Indices are on the axes of each space group's standard setting. Each crystal was relaxed beforehand in r²SCAN+rVV10 in VASP. The learned potential PET-MAD ranked its faces and endings, and with D3 chose the arrangement, and but for magnetic metals and some other magnets set the film's thinning and inner displacements and each slab's far face, which DFT holds as they are. r²SCAN+rVV10 in our DFT code (PAW, 480 eV, dipole correction) relaxed up to 6 Å on each side of the interface, and the same atoms of each slab alone, for up to three pairs of endings. The values are those of the pair with the highest work of separation less the cost of its two cuts, which is the potential's less what the bare slabs gain in DFT. Band edges are those of the unstrained bulk crystals in HSE06, plus any spin–orbit shift from r²SCAN in VASP, lined up by the atoms' potentials in each slab's middle, and followed to the interface along any field there.", "check_against_measurements": {"summary": "The valence offsets were compared with published measurements on 103 pairs, whatever face was measured, and the conduction offsets on 40, many of them derived from measured gaps. They were 0.91 and 0.93 eV off (root mean square). Half of the valence offsets were within 0.38 eV, but 19 missed by over 1 eV, and the worst by 3.9 eV. Sorted afterwards, those with a face that is said to be made neutral by a partly filled plane, or with a warning of a field, did no better than predicting no change, and those with a gap of over 6 eV were about 1.2 eV off. The work and the dipole are unchecked. About a fifth of the library was added after this comparison: most of its magnets, ordered alloys and semimetals, every crystal of over 24 atoms, and those with Pr, Nd or a noble gas.", "properties": {"valence offset": {"bar": "missed, with a mean error in a change of 0.92 eV, against a bar of 0.35 and 1.76 for predicting no change", "least_change_taken_as_resolved": "0.95 eV"}, "conduction offset": {"bar": "missed, with a mean error in a change of 0.70 eV, against a bar of 0.35 and 1.42 for predicting no change", "least_change_taken_as_resolved": "0.95 eV"}}}, "known_limit": "Our DFT code often warns that a k-mesh, which is shifted off Γ, lacks the crystal's symmetry. For 107 bulk crystals with that warning, the HSE06 gaps were within 0.1 eV of VASP's. Its effect on the slabs is untested.", "warnings": ["Nothing tests how far the two crystals would react in time, or whether this interface could be grown. Other faces, endings or oxygen contents can give very different values."], "caution": "Some of these results are doubtful; see the notes after them.", "substrate": {"formula": "XeF4", "space_group": "P2_1/c", "lattice_lengths_A": [4.811, 5.646, 6.76], "face": "(10-2)", "cells_in_the_ending": 1, "outer_planes_before_relaxing": "F₂, F₂ at 1.4 Å, Xe₂ at 1.9 Å, F₂ at 2.3 Å", "on_the_relaxed_bare_face": "each element's outermost atom lies at a depth of 0.0 Å for F and 1.9 Å for Xe", "hse06_gap_eV": 4.65, "r2scan_rvv10_gap_without_spin_orbit_coupling_eV": 3.49, "spin_orbit_coupling_included": true, "bare_ionisation_energy_eV": 9.93, "bare_electron_affinity_eV": 5.28}, "film": {"formula": "SrF2", "space_group": "Fm-3m", "lattice_lengths_A": [5.774, 5.774, 5.774], "face": "(110)", "cells_in_the_ending": 1, "outer_planes_before_relaxing": "SrF₂, SrF₂ at 2.0 Å", "on_the_relaxed_bare_face": "each element's outermost atom lies at a depth of 0.0 Å for F and 0.1 Å for Sr", "note": "The lattice lengths are the unstrained crystal's, and the bare levels the strained film's.", "hse06_gap_eV": 9.07, "r2scan_rvv10_gap_without_spin_orbit_coupling_eV": 7.5, "spin_orbit_coupling_included": true, "bare_ionisation_energy_eV": 8.6, "bare_electron_affinity_eV": -0.47}, "fit": "2 cells of SrF₂(110) on 1 of XeF₄(10-2), with [001] along [010], in 46.2 Å² and 114 atoms; the film is strained by +0.2% and −2.2% in the plane and +0.9% along its normal", "values": {"valence_offset_eV": -1.17, "conduction_offset_eV": 3.26, "work_of_separation_J_per_m2": 0.58, "shortest_distance_across_A": 2.33, "interface_dipole_eV": -2.49, "alignment": "straddling (type I), with the lower conduction edge in XeF₄ and the higher valence edge in XeF₄"}, "standard_errors": {}, "definitions": {"valence_offset_eV": "The film's valence edge less the substrate's.", "conduction_offset_eV": "The film's conduction edge less the substrate's.", "work_of_separation_J_per_m2": "The energy to part the interface into two relaxed slabs, with the film still strained.", "shortest_distance_across_A": "The shortest distance between an atom of the substrate and one of the film.", "interface_dipole_eV": "How far joining raises the film's levels against the substrate's, from where a common vacuum level puts them."}, "search": ["the learned potential PET-MAD, with D3's dispersion, relaxed 32 placings, and has a work of separation of 0.59 J/m² for this one", "XeF₄ ends, before relaxing and in one cell of its face, in F₂, F₂ at 1.4 Å, Xe₂ at 1.9 Å, F₂ at 2.3 Å", "SrF₂ ends, before relaxing and in one cell of its face, in SrF₂, SrF₂ at 2.0 Å"], "other_endings": [], "bonding": "shortest distance across 2.33 Å (F–Xe, the film's atom first); contacts within 1.17 times their covalent radii and 0.7 Å of both atoms' shortest: Sr–F 8.7 per nm² at 2.48–2.55 Å", "structure": {"cell_A": [[5.646, 0.0, 0.0], [0.0, 8.183, 0.0], [0.0, 0.0, 51.2]], "symbols": "F F F F Xe Xe F F F F F F F F Xe Xe F F F F F F F F Xe Xe F F F F F F F F Xe Xe F F F F F F F F Xe Xe F F F F F F F F Xe Xe F F F F Sr F F Sr F F Sr F F Sr F F Sr F F Sr F F Sr F F Sr F F Sr F F Sr F F Sr F F Sr F F Sr F F Sr F F Sr F F Sr F F Sr F F Sr F F", "substrate_atoms": 60, "positions_from_the_learned_potential_A": [[2.79, 3.12, 6.62], [5.57, 7.16, 6.6], [4.87, 4.94, 8.13], [3.55, 0.88, 8.1], [2.78, 2.65, 8.52], [5.63, 6.73, 8.51], [0.73, 0.34, 8.88], [2.03, 4.43, 8.93], [2.9, 6.92, 10.03], [5.54, 2.8, 10.03], [2.75, 2.18, 10.45], [0.06, 6.29, 10.45], [4.85, 0.58, 11.56], [3.62, 4.68, 11.55], [2.81, 6.43, 11.96], [5.65, 2.34, 11.96], [0.8, 4.1, 12.35], [2.0, 0.0, 12.37], [2.94, 2.45, 13.45], [5.53, 6.54, 13.45], [2.71, 5.93, 13.88], [0.11, 1.84, 13.88], [4.75, 4.24, 14.86], [3.72, 0.15, 14.86], [2.82, 1.84, 15.33], [0.0, 5.93, 15.33], [0.89, 7.62, 15.8], [1.93, 3.53, 15.8], [2.94, 5.93, 16.78], [5.53, 1.84, 16.78], [2.71, 1.23, 17.2], [0.11, 5.32, 17.2], [4.75, 7.72, 18.18], [3.72, 3.62, 18.18], [2.82, 5.32, 18.65], [0.0, 1.23, 18.65], [0.89, 2.92, 19.12], [1.93, 7.01, 19.12], [2.94, 1.22, 20.1], [5.53, 5.31, 20.1], [2.71, 4.71, 20.53], [0.11, 0.62, 20.53], [4.76, 3.08, 21.58], [3.73, 7.17, 21.58], [2.76, 0.66, 21.99], [0.06, 4.76, 22.0], [1.01, 6.45, 22.38], [1.79, 2.34, 22.38], [2.97, 4.77, 23.67], [5.5, 0.68, 23.67], [2.56, 0.15, 23.92], [0.26, 4.25, 23.92], [4.59, 6.63, 24.24], [3.88, 2.54, 24.23], [3.11, 3.88, 25.4], [5.38, 7.97, 25.4], [0.61, 1.6, 25.89], [2.23, 5.7, 25.9], [3.44, 2.24, 26.6], [5.05, 6.32, 26.6], [1.41, 6.13, 44.47], [2.75, 8.18, 44.6], [0.07, 8.18, 44.6], [4.23, 8.18, 42.61], [5.65, 6.14, 42.54], [2.82, 6.14, 42.54], [1.41, 6.14, 40.48], [2.83, 0.0, 40.51], [5.64, 0.0, 40.51], [4.23, 0.0, 38.44], [0.0, 6.14, 38.44], [2.82, 6.14, 38.44], [1.41, 6.14, 36.38], [2.83, 0.0, 36.38], [5.64, 0.0, 36.38], [4.23, 0.0, 34.32], [0.0, 6.14, 34.32], [2.82, 6.14, 34.32], [1.41, 6.14, 32.25], [2.83, 0.0, 32.28], [5.64, 8.18, 32.29], [4.22, 0.0, 30.14], [5.64, 6.16, 30.24], [2.82, 6.1, 30.25], [1.38, 6.12, 28.21], [2.72, 8.14, 28.27], [0.02, 0.08, 28.1], [1.41, 2.04, 44.47], [2.75, 4.09, 44.6], [0.07, 4.09, 44.6], [4.23, 4.09, 42.61], [5.65, 2.04, 42.54], [2.82, 2.04, 42.54], [1.41, 2.05, 40.48], [2.83, 4.09, 40.51], [5.64, 4.09, 40.51], [4.23, 4.09, 38.44], [0.0, 2.05, 38.44], [2.82, 2.05, 38.44], [1.41, 2.05, 36.38], [2.83, 4.09, 36.38], [5.64, 4.09, 36.38], [4.23, 4.09, 34.32], [0.0, 2.05, 34.32], [2.82, 2.05, 34.32], [1.41, 2.05, 32.25], [2.83, 4.09, 32.29], [5.64, 4.09, 32.28], [4.25, 4.09, 30.14], [0.01, 2.01, 30.25], [2.83, 2.07, 30.24], [1.45, 2.03, 28.21], [2.81, 4.17, 28.1], [0.11, 4.04, 28.27]], "relaxed_positions_A": [[2.79, 3.12, 6.62], [5.57, 7.16, 6.6], [4.87, 4.94, 8.13], [3.55, 0.88, 8.1], [2.78, 2.65, 8.52], [5.63, 6.73, 8.51], [0.73, 0.34, 8.88], [2.03, 4.43, 8.93], [2.9, 6.92, 10.03], [5.54, 2.8, 10.03], [2.75, 2.18, 10.45], [0.06, 6.29, 10.45], [4.85, 0.58, 11.56], [3.62, 4.68, 11.55], [2.81, 6.43, 11.96], [5.65, 2.34, 11.96], [0.8, 4.1, 12.35], [2.0, 0.0, 12.37], [2.94, 2.45, 13.45], [5.53, 6.54, 13.45], [2.71, 5.93, 13.88], [0.11, 1.84, 13.88], [4.75, 4.24, 14.86], [3.72, 0.15, 14.86], [2.82, 1.84, 15.33], [0.0, 5.93, 15.33], [0.89, 7.62, 15.8], [1.93, 3.53, 15.8], [2.94, 5.93, 16.78], [5.53, 1.84, 16.78], [2.71, 1.23, 17.2], [0.11, 5.32, 17.2], [4.75, 7.72, 18.18], [3.72, 3.62, 18.18], [2.82, 5.32, 18.65], [0.0, 1.23, 18.65], [0.89, 2.92, 19.12], [1.93, 7.01, 19.12], [2.94, 1.22, 20.1], [5.53, 5.31, 20.1], [2.71, 4.71, 20.53], [0.11, 0.62, 20.53], [4.75, 3.06, 21.53], [3.72, 7.14, 21.53], [2.76, 0.62, 21.96], [0.06, 4.71, 21.96], [1.02, 6.38, 22.31], [1.8, 2.29, 22.3], [3.01, 4.68, 23.59], [5.45, 0.6, 23.6], [2.56, 0.08, 23.85], [0.26, 4.18, 23.86], [4.64, 6.62, 24.17], [3.83, 2.52, 24.15], [3.16, 3.88, 25.36], [5.3, 7.98, 25.37], [0.56, 1.63, 25.69], [2.27, 5.72, 25.69], [3.56, 2.2, 26.51], [4.92, 6.29, 26.51], [1.41, 6.15, 44.2], [2.75, 8.2, 44.32], [0.07, 8.2, 44.32], [4.23, 8.2, 42.34], [5.65, 6.16, 42.26], [2.82, 6.16, 42.26], [1.41, 6.16, 40.21], [2.83, 0.02, 40.24], [5.64, 0.02, 40.24], [4.24, 0.02, 38.17], [0.0, 6.16, 38.17], [2.82, 6.16, 38.17], [1.41, 6.16, 36.11], [2.83, 0.02, 36.11], [5.64, 0.02, 36.11], [4.24, 0.02, 34.05], [0.0, 6.16, 34.05], [2.82, 6.16, 34.05], [1.41, 6.16, 32.0], [2.82, 0.02, 31.97], [5.64, 8.2, 32.01], [4.19, 0.03, 29.91], [5.63, 6.24, 29.96], [2.81, 6.08, 29.95], [1.37, 6.17, 27.96], [2.65, 8.17, 28.08], [-0.05, 0.16, 27.64], [1.41, 2.06, 44.2], [2.75, 4.11, 44.32], [0.07, 4.11, 44.32], [4.23, 4.11, 42.34], [5.65, 2.06, 42.26], [2.82, 2.06, 42.26], [1.41, 2.07, 40.21], [2.83, 4.11, 40.24], [5.64, 4.11, 40.24], [4.24, 4.11, 38.17], [0.0, 2.07, 38.17], [2.82, 2.07, 38.17], [1.41, 2.07, 36.11], [2.83, 4.11, 36.11], [5.64, 4.11, 36.11], [4.24, 4.11, 34.05], [0.0, 2.07, 34.05], [2.82, 2.07, 34.05], [1.41, 2.07, 32.0], [2.83, 4.11, 32.01], [5.65, 4.11, 31.97], [4.28, 4.12, 29.91], [0.02, 1.98, 29.95], [2.84, 2.15, 29.96], [1.46, 2.08, 27.96], [2.87, 4.25, 27.64], [0.18, 4.08, 28.08]], "largest_force_eV_per_A": 0.139}, "notes_on_the_results": {"warnings": ["The joined cell has rearranged, moving an atom of F in XeF₄ by 1.7 Å, and another search could end elsewhere."]}, "run_times": ["structure search with the learned potential PET-MAD and D3 (114 atoms): 313 s on 16 vCPUs (AMD EPYC).", "r²SCAN+rVV10 potentials and edges of a bulk crystal in our DFT code, 2 runs (3 to 10 atoms): 8 to 11 s each on 16 vCPUs (AMD EPYC, Intel Xeon).", "HSE06 band edges of a bulk crystal in our DFT code, 2 runs (3 to 10 atoms): 9 to 10 s each on 16 vCPUs (AMD EPYC, Intel Xeon).", "r²SCAN+rVV10 relaxation of a slab in our DFT code, 3 runs (54 to 114 atoms): 19 to 571 s each on 16 vCPUs (AMD EPYC, Intel Xeon).", "r²SCAN+rVV10 single point of a slab in our DFT code, 3 runs (54 to 114 atoms): 34 to 222 s each on 16 vCPUs (Intel Xeon)."]}